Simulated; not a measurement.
{"formula": "Fr2AgCl4", "space_group": "P4/mmm", "property": "magnetic ground state among collinear orders", "method": {"name": "r²SCAN+rVV10", "program": "dft", "known_error": "On insulators without a U in our tests, it told rightly whether a magnet has a net moment or is an antiferromagnet in 124 of 135, missed measured ordered moments by 0.4 μB on average, and gave an order to 9 of 22 that really have none."}, "notes": ["The moments are spins alone, and a site's is that within a sphere whose radius is about 0.4 of its atom's shortest bond.", "The values with spin–orbit coupling rest on a further run, with no atom moved and the spins started along c. All the others leave it out.", "Nearly all the compounds of Fr from which the hull is built are copies of like elements' compounds, so a missing competing phase is likelier than usual.", "Without a U, the gap in r²SCAN+rVV10 of a compound with moments on an open d shell can be several times too narrow."], "caution": "Some of these results are doubtful; see the notes after them.", "structure": {"cell": {"a": 7.764, "c": 4.562}, "sites": [["Fr", "2e", 0, 0.5, 0.5], ["Ag", "1a", 0, 0, 0], ["Cl", "4j", 0.2225, 0.2225, 0]], "relaxed_in": "r²SCAN+rVV10", "starting_structure": "a guess, made by putting other elements into another crystal's structure, with its cell estimated from like compounds, by learned potentials and a fit to DFT's volumes"}, "values": {"magnetic_order": "antiferromagnetic", "kind_of_order_is_decided_in_this_method": true, "net_moment_μB_per_formula_unit": 0.0, "site_moments_μB": {"Ag": [0.37, -0.37], "Cl": [0.13, -0.13]}, "with_spin_orbit": {"sizes_of_spin_moments_μB": {"Ag": 0.37}}, "without_it_on_the_same_k_points": {"sizes_of_spin_moments_μB": {"Ag": 0.37}}, "list_of_orders": [{"order": "the ground state's order (spins opposed in all of the Ag–Ag pairs at 4.55 Å and all at 7.79 Å)", "energy_meV_per_magnetic_atom": -8.2}, {"order": "spins opposed in none of the Ag–Ag pairs at 4.55 Å and all at 7.79 Å", "energy_meV_per_magnetic_atom": -8.1}, {"order": "spins opposed in all of the Ag–Ag pairs at 4.55 Å and half at 7.79 Å", "energy_meV_per_magnetic_atom": -4.2}, {"order": "spins opposed in none of the Ag–Ag pairs at 4.55 Å and half at 7.79 Å", "energy_meV_per_magnetic_atom": -4.1}, {"order": "parallel spins", "energy_meV_per_magnetic_atom": 0}]}, "ground_state": {"method": "r²SCAN+rVV10", "program": "dft", "energy_above_hull_meV_per_atom": 81}, "notes_on_the_results": {"notes": ["By their coarse meshes of k-points, the list's energies can be several meV off.", "Spins are opposed in all of the Ag–Ag pairs at 4.56 Å. The spins form alternating (111) layers, 3.5 Å apart.", "This is the lowest state found from seven collinear starts. The list's distances and energies, per Ag, are from rougher runs with fewer k-points, on the structure relaxed from parallel spins. With the two compared states relaxed and with the full k-points, this state lies 8.5 meV per Ag below parallel spins. The list leaves out further states, from −0.1 up."]}}